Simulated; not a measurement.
{"reaction": "La(CF3)3 → La(CF3)2 + CF3", "what": "Loss of CF3 from tris(trifluoromethyl)lanthanum as a radical, in the gas", "ligands": {"CF3": "trifluoromethyl"}, "about": "Each species is calculated as one uncharged molecule in vacuum, in its lowest form found, whatever its form in a real solid, liquid or vapour. Molecules are chosen to fill series, and some have never been made.", "series": ["Loss of CF3 from M(CF3)3 as a radical, in the gas", "Loss of X from LaX3 as a radical, in the gas", "Loss of CF3 from La(CF3)Z2 as a radical, in the gas"], "method": {"program": "The DFT code, in Gaussian basis sets, with all electrons and scalar relativity (X2C).", "structures": "Shapes, conformers and spins were searched with the learned potential OrbMol-v2. The lowest few of each spin were then relaxed in PBE0-D3(BJ), which also gave the harmonic vibrations. That used x2c-TZVPPall on C and H, and the energies' basis on other atoms."}, "no_result": "No intact minimum of La(CF3)3 was found: in PBE0-D3(BJ) it rearranged as it relaxed, with 1 C–F bond broken.", "run_times": ["search over shapes, conformers and spins, with the learned potential OrbMol-v2, 3 runs (4 to 13 atoms): 13 to 41 s each on 4 vCPUs (AMD EPYC).", "PBE0-D3(BJ) relaxations and vibrations, in the DFT code, 2 runs (9 to 13 atoms): 240 to 1,599 s each on 8 vCPUs (AMD EPYC).", "single points in four functionals, with PBE0's charges and bond orders, in the DFT code (9 atoms): 282 s on 8 vCPUs (AMD EPYC).", "PBE0-D3(BJ) relaxations and vibrations, in the DFT code (4 atoms): 25 s on 4 vCPUs (AMD EPYC).", "single points in four functionals, with PBE0's charges and bond orders, in the DFT code (4 atoms): 10 s on 4 vCPUs (AMD EPYC)."]}